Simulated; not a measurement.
{"material": "P2₁ HfZrO₄(001) [ferroelectric hafnia (100)] on I-42m Zr₃GeO₈(001)", "family": "junctions of semiconductors and insulators", "design": {"substrate": "Zr3GeO8", "film": "HfZrO4 P2_1", "fit": 1}, "method": "One abrupt interface between two stoichiometric slabs in vacuum, at 0 K, with the film strained to the substrate. Indices are on the axes of each space group's standard setting. Each crystal was relaxed beforehand in r²SCAN+rVV10 in VASP. The learned potential PET-MAD ranked its faces and endings, and with D3 chose the arrangement, and but for magnetic metals and some other magnets set the film's thinning and inner displacements and each slab's far face, which DFT holds as they are. r²SCAN+rVV10 in our DFT code (PAW, 480 eV, dipole correction) relaxed up to 6 Å on each side of the interface, and the same atoms of each slab alone, for up to three pairs of endings. The values are those of the pair with the highest work of separation less the cost of its two cuts, which is the potential's less what the bare slabs gain in DFT. Band edges are those of the unstrained bulk crystals in HSE06, plus any spin–orbit shift from r²SCAN in VASP, lined up by the atoms' potentials in each slab's middle, and followed to the interface along any field there.", "check_against_measurements": {"summary": "The valence offsets were compared with published measurements on 103 pairs, whatever face was measured, and the conduction offsets on 40, many of them derived from measured gaps. They were 0.91 and 0.93 eV off (root mean square). Half of the valence offsets were within 0.38 eV, but 19 missed by over 1 eV, and the worst by 3.9 eV. Sorted afterwards, those with a face that is said to be made neutral by a partly filled plane, or with a warning of a field, did no better than predicting no change, and those with a gap of over 6 eV were about 1.2 eV off. The work and the dipole are unchecked. About a fifth of the library was added after this comparison: most of its magnets, ordered alloys and semimetals, every crystal of over 24 atoms, and those with Pr, Nd or a noble gas.", "properties": {"valence offset": {"bar": "missed, with a mean error in a change of 0.92 eV, against a bar of 0.35 and 1.76 for predicting no change", "least_change_taken_as_resolved": "0.95 eV"}, "conduction offset": {"bar": "missed, with a mean error in a change of 0.70 eV, against a bar of 0.35 and 1.42 for predicting no change", "least_change_taken_as_resolved": "0.95 eV"}}}, "known_limit": "Our DFT code often warns that a k-mesh, which is shifted off Γ, lacks the crystal's symmetry. For 107 bulk crystals with that warning, the HSE06 gaps were within 0.1 eV of VASP's. Its effect on the slabs is untested.", "warnings": ["Under this face, HfZrO₄'s ordered cell has planes with unlike shares of Hf and Zr, where a random alloy's are alike. So its bare levels and the values belong to this ordering and ending, and needn't be the alloy's.", "HfZrO₄ is a small ordered cell, which stands for a crystal whose mixed atoms are usually disordered. Its gap and band edges may differ from a random one's by a few tenths of an eV.", "Nothing tests how far the two crystals would react in time, or whether this interface could be grown. Other faces, endings or oxygen contents can give very different values."], "caution": "Some of these results are doubtful; see the notes after them.", "substrate": {"formula": "Zr3GeO8", "space_group": "I-42m", "lattice_lengths_A": [5.009, 5.009, 10.454], "face": "(001)", "cells_in_the_ending": 1, "outer_planes_before_relaxing": "O₂, Zr₂ at 1.0 Å, O₂ at 1.9 Å, O₂ at 2.6 Å", "on_the_relaxed_bare_face": "each element's outermost atom lies at a depth of 0.0 Å for O, 0.9 Å for Zr and 3.6 Å for Ge", "hse06_gap_eV": 5.72, "r2scan_rvv10_gap_without_spin_orbit_coupling_eV": 4.58, "spin_orbit_coupling_included": true, "bare_ionisation_energy_eV": 8.82, "bare_electron_affinity_eV": 3.11}, "film": {"formula": "HfZrO4", "space_group": "P2_1", "lattice_lengths_A": [5.039, 5.06, 5.247], "face": "(001)", "cells_in_the_ending": 1, "outer_planes_before_relaxing": "O, O at 0.5 Å, Hf at 1.0 Å, Hf at 1.4 Å (the cut goes through a plane of O₂, and leaves it partly filled, with O)", "on_the_relaxed_bare_face": "each element's outermost atom lies at a depth of 0.0 Å for O, 0.9 Å for Hf and 3.6 Å for Zr", "note": "The lattice lengths are the unstrained crystal's, and the bare levels the strained film's.", "hse06_gap_eV": 5.72, "r2scan_rvv10_gap_without_spin_orbit_coupling_eV": 4.6, "spin_orbit_coupling_included": true, "bare_ionisation_energy_eV": 8.73, "bare_electron_affinity_eV": 3.01}, "fit": "1 cell of HfZrO₄(001) on 1 of Zr₃GeO₈(001), with [010] along [100], in 25.1 Å² and 96 atoms; the film is strained by −0.6% and −1.0% in the plane and +0.8% along its normal", "values": {"valence_offset_eV": 0.21, "conduction_offset_eV": 0.21, "work_of_separation_J_per_m2": 3.38, "shortest_distance_across_A": 2.14, "interface_dipole_eV": 0.11, "alignment": "staggered (type II), with the lower conduction edge in Zr₃GeO₈ and the higher valence edge in HfZrO₄"}, "standard_errors": {"work_of_separation_J_per_m2": 0.05, "valence_offset_eV": 0.05, "conduction_offset_eV": 0.05, "interface_dipole_eV": 0.07, "shortest_distance_across_A": 0.01}, "definitions": {"valence_offset_eV": "The film's valence edge less the substrate's.", "conduction_offset_eV": "The film's conduction edge less the substrate's.", "work_of_separation_J_per_m2": "The energy to part the interface into two relaxed slabs, with the film still strained.", "shortest_distance_across_A": "The shortest distance between an atom of the substrate and one of the film.", "interface_dipole_eV": "How far joining raises the film's levels against the substrate's, from where a common vacuum level puts them.", "standard_errors": "Rough allowances for tied endings, a field in a slab, charge in r²SCAN's bands or a semimetal's gap on the k-mesh. They aren't statistical, and leave out the method's own error."}, "search": ["the learned potential PET-MAD, with D3's dispersion, relaxed 64 placings of 4 pairs of endings, and has a work of separation of 3.35 J/m² for this one", "Zr₃GeO₈ ends, before relaxing and in one cell of its face, in O₂, Zr₂ at 1.0 Å, O₂ at 1.9 Å, O₂ at 2.6 Å", "HfZrO₄ ends, before relaxing and in one cell of its face, in O, O at 0.5 Å, Hf at 1.0 Å, Hf at 1.4 Å (the cut goes through a plane of O₂, and leaves it partly filled, with O)", "HfZrO₄'s indices are on its ordered cell's axes, and its (001) is the (100) face of its parent ferroelectric hafnia", "HfZrO₄ is chiral, and the search may have laid it in either hand"], "other_endings": ["in the same DFT with Zr₃GeO₈ ending in O₂, ZrGe at 0.9 Å, O₂ at 1.9 Å, O₂ at 2.6 Å, which ranks 0.06 J/m² behind: valence offset +0.11 eV, conduction offset +0.11 eV, dipole +0.18 eV and work of separation 3.32 J/m², with a bare ionisation energy of 8.66 eV for Zr₃GeO₈ and O–Zr nearest across (its joined cell's furthest atom, of O, moved 0.40 Å)", "in the same DFT with HfZrO₄ ending in O, O at 0.5 Å, Zr at 1.1 Å, Zr at 1.4 Å (the cut goes through a plane of O₂, and leaves it partly filled, with O), which ranks 0.11 J/m² behind: valence offset +0.23 eV, conduction offset +0.23 eV, dipole −0.03 eV and work of separation 3.28 J/m², with a bare ionisation energy of 8.56 eV for HfZrO₄ and Zr–O nearest across (its joined cell's furthest atom, of O, moved 0.55 Å)", "another pair of endings ties with the first, in this ranking or in the potential's alone, so its values could have come first"], "bonding": "shortest distance across 2.14 Å (Hf–O, the film's atom first); contacts within 1.17 times their covalent radii and 0.7 Å of both atoms' shortest: Hf–O 12.0 per nm² at 2.14–2.31 Å, O–Zr 12.0 per nm² at 2.19–2.36 Å", "structure": {"cell_A": [[5.009, 0.0, 0.0], [0.0, 5.009, 0.0], [0.0, 0.0, 56.0]], "symbols": "O O Zr Ge O O O O Zr Zr O O O O Zr Ge O O O O Zr Zr O O O O Zr Ge O O O O Zr Zr O O O O Zr Ge O O O O Zr Zr O O O O Zr Zr O O O O Hf Hf O O O O Zr Zr O O O O Hf Hf O O O O Zr Zr O O O O Hf Hf O O O O Zr Zr O O O O Hf Hf O O", "substrate_atoms": 48, "positions_from_the_learned_potential_A": [[3.66, 3.67, 7.27], [1.33, 1.34, 7.28], [5.0, 0.0, 8.21], [2.5, 2.51, 7.98], [3.58, 1.42, 8.94], [1.42, 3.58, 8.94], [0.96, 0.97, 9.88], [4.04, 4.04, 9.88], [5.01, 2.51, 10.77], [2.5, 0.0, 10.77], [3.48, 1.53, 11.7], [1.53, 3.48, 11.7], [1.07, 1.07, 12.46], [3.94, 3.94, 12.46], [2.5, 2.5, 13.4], [0.0, 0.0, 13.4], [1.07, 3.94, 14.33], [3.94, 1.07, 14.33], [3.49, 3.49, 15.06], [1.52, 1.52, 15.06], [2.5, 0.0, 16.01], [0.0, 2.5, 16.01], [0.99, 4.02, 16.96], [4.02, 0.99, 16.96], [3.57, 3.57, 17.69], [1.44, 1.44, 17.69], [0.0, 0.0, 18.62], [2.5, 2.5, 18.62], [3.57, 1.44, 19.56], [1.44, 3.57, 19.56], [0.99, 0.99, 20.29], [4.02, 4.02, 20.29], [0.0, 2.5, 21.24], [2.5, 0.0, 21.24], [3.48, 1.53, 22.17], [1.51, 3.49, 22.21], [1.1, 1.04, 22.93], [3.94, 3.95, 22.9], [2.5, 2.49, 23.85], [5.0, 5.0, 23.85], [1.0, 3.95, 24.87], [4.0, 1.17, 24.7], [3.45, 3.55, 25.43], [1.57, 1.51, 25.59], [2.43, 4.94, 26.56], [4.92, 2.51, 26.35], [1.2, 3.57, 27.62], [4.16, 0.86, 27.24], [1.18, 3.75, 48.73], [3.86, 1.18, 48.56], [2.46, 4.93, 47.76], [0.01, 2.51, 47.6], [1.57, 1.45, 46.9], [3.71, 3.81, 46.62], [1.21, 3.85, 46.11], [4.12, 1.43, 45.78], [2.45, 2.52, 45.16], [4.97, 4.88, 44.85], [1.7, 0.89, 44.27], [3.7, 3.52, 43.85], [1.2, 3.52, 43.54], [4.27, 0.83, 43.05], [2.43, 4.88, 42.52], [4.93, 2.54, 42.18], [1.76, 1.57, 41.65], [3.69, 3.91, 41.11], [1.18, 3.91, 40.92], [4.25, 1.55, 40.4], [2.44, 2.54, 39.88], [4.95, 4.86, 39.54], [1.75, 0.85, 39.01], [3.69, 3.51, 38.49], [1.19, 3.51, 38.3], [4.27, 0.83, 37.76], [2.43, 4.88, 37.23], [4.93, 2.54, 36.89], [1.76, 1.57, 36.36], [3.69, 3.9, 35.82], [1.18, 3.91, 35.63], [4.25, 1.54, 35.11], [2.44, 2.54, 34.59], [4.95, 4.86, 34.25], [1.75, 0.85, 33.72], [3.69, 3.5, 33.21], [1.19, 3.51, 33.0], [4.26, 0.83, 32.48], [2.44, 4.87, 31.93], [4.94, 2.53, 31.61], [1.73, 1.54, 31.05], [3.7, 3.89, 30.57], [1.2, 3.89, 30.31], [4.2, 1.52, 29.85], [2.45, 2.54, 29.27], [4.95, 4.87, 28.96], [1.66, 0.94, 28.34], [3.71, 3.53, 27.98]], "relaxed_positions_A": [[3.66, 3.67, 7.27], [1.33, 1.34, 7.28], [5.0, 0.0, 8.21], [2.5, 2.51, 7.98], [3.58, 1.42, 8.94], [1.42, 3.58, 8.94], [0.96, 0.97, 9.88], [4.04, 4.04, 9.88], [5.01, 2.51, 10.77], [2.5, 0.0, 10.77], [3.48, 1.53, 11.7], [1.53, 3.48, 11.7], [1.07, 1.07, 12.46], [3.94, 3.94, 12.46], [2.5, 2.5, 13.4], [0.0, 0.0, 13.4], [1.07, 3.94, 14.33], [3.94, 1.07, 14.33], [3.49, 3.49, 15.06], [1.52, 1.52, 15.06], [2.5, 0.0, 16.01], [0.0, 2.5, 16.01], [0.99, 4.02, 16.96], [4.02, 0.99, 16.96], [3.57, 3.57, 17.69], [1.44, 1.44, 17.69], [0.0, 0.0, 18.62], [2.5, 2.5, 18.62], [3.57, 1.44, 19.56], [1.44, 3.57, 19.56], [0.99, 0.99, 20.29], [4.02, 4.02, 20.29], [0.0, 2.5, 21.24], [2.5, 0.0, 21.24], [3.48, 1.53, 22.16], [1.51, 3.49, 22.21], [1.1, 1.04, 22.93], [3.94, 3.95, 22.9], [2.5, 2.49, 23.85], [5.0, 5.0, 23.85], [1.0, 3.95, 24.88], [4.0, 1.18, 24.7], [3.46, 3.56, 25.43], [1.58, 1.52, 25.59], [2.43, 4.93, 26.57], [4.92, 2.5, 26.36], [1.19, 3.57, 27.62], [4.16, 0.86, 27.24], [1.18, 3.76, 48.73], [3.85, 1.19, 48.56], [2.45, 4.93, 47.76], [0.0, 2.51, 47.6], [1.56, 1.45, 46.9], [3.71, 3.81, 46.62], [1.21, 3.85, 46.11], [4.11, 1.44, 45.78], [2.45, 2.52, 45.16], [4.97, 4.88, 44.85], [1.69, 0.89, 44.27], [3.69, 3.52, 43.85], [1.19, 3.52, 43.54], [4.27, 0.84, 43.05], [2.43, 4.88, 42.52], [4.93, 2.54, 42.18], [1.75, 1.58, 41.65], [3.68, 3.91, 41.11], [1.18, 3.91, 40.92], [4.24, 1.55, 40.4], [2.44, 2.55, 39.88], [4.94, 4.87, 39.54], [1.74, 0.86, 39.01], [3.69, 3.51, 38.49], [1.18, 3.51, 38.3], [4.27, 0.84, 37.76], [2.43, 4.88, 37.23], [4.93, 2.54, 36.89], [1.75, 1.58, 36.36], [3.68, 3.91, 35.82], [1.18, 3.91, 35.63], [4.24, 1.55, 35.11], [2.44, 2.54, 34.59], [4.94, 4.86, 34.25], [1.74, 0.86, 33.72], [3.69, 3.5, 33.2], [1.19, 3.51, 33.0], [4.26, 0.83, 32.48], [2.43, 4.88, 31.94], [4.93, 2.53, 31.6], [1.74, 1.56, 31.05], [3.69, 3.9, 30.56], [1.19, 3.9, 30.31], [4.2, 1.53, 29.84], [2.44, 2.55, 29.28], [4.94, 4.87, 28.96], [1.66, 0.93, 28.34], [3.7, 3.53, 27.98]], "largest_force_eV_per_A": 0.008}, "notes_on_the_results": {"warnings": ["HfZrO₄'s bare levels, and so the dipole, are those of its partly filled plane, and may be far from a real surface's. So may the line-up, where the crystals hardly bond."]}, "run_times": ["structure search with the learned potential PET-MAD and D3 (96 atoms): 393 s on 16 vCPUs (AMD EPYC).", "r²SCAN+rVV10 potentials and edges of a bulk crystal in our DFT code, 2 runs (12 atoms): 9 s each on 16 vCPUs (AMD EPYC, Intel Xeon).", "HSE06 band edges of a bulk crystal in our DFT code, 2 runs (12 atoms): 13 to 15 s each on 16 vCPUs (AMD EPYC, Intel Xeon).", "r²SCAN+rVV10 relaxation of a slab in our DFT code, 7 runs (48 to 96 atoms): 32 to 323 s each on 16 vCPUs (AMD EPYC).", "r²SCAN+rVV10 single point of a slab in our DFT code, 7 runs (48 to 96 atoms): 16 to 81 s each on 16 vCPUs (AMD EPYC)."]}